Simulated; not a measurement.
{"formula": "Sr7H12At2", "space_group": "P-6", "property": "orbital make-up of the electronic states", "method": {"name": "r²SCAN, with Löwdin's projections of the states", "program": "our DFT code", "known_error": "In our tests on 61 crystals, our DFT code and VASP agreed within 0.05 eV on a centre and 1 point on a share nine times in ten, but another choice of orbitals often changes a share by 10 to 60% of itself, and typically moves a centre by 0.1 eV, or by 0.3 for an early metal's d and 0.7 for a metal's p."}, "notes": ["Our DFT code projects the states on free atoms' orbitals, made orthogonal by Löwdin's method, and our own script averages over energy, so counts and shares are approximate.", "A shell's centre is the mean energy of the middle 80% of its filled states, over all its element's atoms, and its marks are the means around their 10% and 90% points. Its count includes its share of the bonds, so a formally empty shell has one too.", "Energies are from the valence-band top, and states are counted down to −12 eV, or −17 for At 6p. A shell may have gaps between its marks, so its centre is a mean and needn't be a level. Weight in a distant band can pull a mark far out, and the centre too.", "The shares of the highest filled and the lowest empty state are means over any states that are degenerate with them. Those within 0.3 eV can differ, since a flatter band nearby can outweigh that state.", "The rest of the states lies in shells that aren't named, such as most elements' outer s, or in no orbital, as between the atoms. Most metals' empty p shells aren't projected on, so their neighbours' counts and shares take in part of that weight.", "The empty d shell of Sr is projected on for the shares, and not for the counts.", "The d shell of Sr is wide enough to take in part of the neighbours' states, so its weight in the filled states can be too high.", "These states are calculated without spin–orbit coupling, which would split At 6p.", "The remaining notes are on the crystal's structure and ground state.", "Nearly all the compounds of At from which the hull is built are copies of like elements' compounds, so a missing competing phase is likelier than usual.", "Spin–orbit coupling, left out unless a result names it, is strong in At. In our r²SCAN tests it raised four astatides' formation energies by 0.2 eV per At atom, lowered KAtF₄'s by as much, and narrowed the astatides' gaps by up to 0.9 eV.", "The gap in r²SCAN is typically 20 to 30% too narrow, by our tests.", "With spin–orbit coupling a gap in r²SCAN is usually too narrow, so it needn't be nearer the real one than the gap without."], "values": {"filled_shells": {"H 1s": {"electrons_per_atom": 1.7, "centre_eV": -1.29, "lower_mark_eV": -2.8, "upper_mark_eV": -0.5}, "At 6p": {"electrons_per_atom": 5.7, "centre_eV": -2.09, "lower_mark_eV": -3.4, "upper_mark_eV": -0.7}}, "shares_within_0.3_eV_of_the_valence_band_top_percent": {"H 1s": 53, "At 6p": 28, "Sr 4d": 16, "the rest": 3}, "shares_within_0.3_eV_of_the_conduction_band_bottom_percent": {"Sr 4d": 79, "H 1s": 3, "At 6p": 1, "the rest": 18}, "shares_of_the_highest_filled_state_percent": {"H 1s": 54, "At 6p": 31, "Sr 4d": 12, "the rest": 3}, "shares_of_the_lowest_empty_state_percent": {"Sr 4d": 74, "H 1s": 2, "the rest": 24}}, "structure": {"cell": {"a": 10.293, "c": 4.139}, "sites": [["Sr", "1a", 0, 0, 0], ["Sr", "3j", 0.3978, 0.0823, 0], ["Sr", "3k", 0.0923, 0.7148, 0.5], ["H", "3j", 0.1248, 0.2696, 0], ["H", "3j", 0.4197, 0.3566, 0], ["H", "3k", 0.0507, 0.4388, 0.5], ["H", "3k", 0.2078, 0.1003, 0.5], ["At", "1c", "1/3", "2/3", 0], ["At", "1f", "2/3", "1/3", 0.5]], "relaxed_in": "r²SCAN", "starting_structure": "a guess, made by putting other elements into another crystal's structure, with its cell estimated from like compounds, by learned potentials and a fit to DFT's volumes"}, "ground_state": {"method": "r²SCAN", "program": "our DFT code", "energy_above_hull_meV_per_atom": 30, "magnetic_order": "none"}, "run_times": {"this_property": ["Our DFT code, r²SCAN single point with density of states, 2 runs (21 atoms, 54 k-points, 686-point k-mesh for the density of states): 30 to 56 s each on 16 vCPUs.", "Of these, the runs added for the analysis of the shells (methods run: r²SCAN) used 15 vCPU-minutes.", "Of these, the runs added for the analysis of the band edges (methods run: r²SCAN) used 8.0 vCPU-minutes.", "A calculation may also rest on runs that weren't added for it."]}}